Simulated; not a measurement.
{"material": "P4₁2₁2 TeO₂(110) on P-3m1 Tm₂O₂S(0001)", "family": "junctions of semiconductors and insulators", "design": {"substrate": "Tm2O2S", "film": "TeO2", "fit": 1}, "method": "One abrupt interface between two stoichiometric slabs in vacuum, at 0 K, with the film strained to the substrate. Indices are on the axes of each space group's standard setting. Each crystal was relaxed beforehand in r²SCAN+rVV10 in VASP. The learned potential PET-MAD ranked its faces and endings, and with D3 chose the arrangement, and but for magnetic metals and some other magnets set the film's thinning and inner displacements and each slab's far face, which DFT holds as they are. r²SCAN+rVV10 in our DFT code (PAW, 480 eV, dipole correction) relaxed up to 6 Å on each side of the interface, and the same atoms of each slab alone, for up to three pairs of endings. The values are those of the pair with the highest work of separation less the cost of its two cuts, which is the potential's less what the bare slabs gain in DFT. Band edges are those of the unstrained bulk crystals in HSE06, plus any spin–orbit shift from r²SCAN in VASP, lined up by the atoms' potentials in each slab's middle, and followed to the interface along any field there.", "check_against_measurements": {"summary": "The valence offsets were compared with published measurements on 103 pairs, whatever face was measured, and the conduction offsets on 40, many of them derived from measured gaps. They were 0.91 and 0.93 eV off (root mean square). Half of the valence offsets were within 0.38 eV, but 19 missed by over 1 eV, and the worst by 3.9 eV. Sorted afterwards, those with a face that is said to be made neutral by a partly filled plane, or with a warning of a field, did no better than predicting no change, and those with a gap of over 6 eV were about 1.2 eV off. The work and the dipole are unchecked. About a fifth of the library was added after this comparison: most of its magnets, ordered alloys and semimetals, every crystal of over 24 atoms, and those with Pr, Nd or a noble gas.", "properties": {"valence offset": {"bar": "missed, with a mean error in a change of 0.92 eV, against a bar of 0.35 and 1.76 for predicting no change", "least_change_taken_as_resolved": "0.95 eV"}, "conduction offset": {"bar": "missed, with a mean error in a change of 0.70 eV, against a bar of 0.35 and 1.42 for predicting no change", "least_change_taken_as_resolved": "0.95 eV"}}}, "known_limit": "Where our DFT code holds a lanthanide's 4f shell in the core, it uses pslibrary's PAW files with an added f projector. That projector was set by agreement with VASP, so a repeat in VASP isn't wholly independent.", "warnings": ["The 4f electrons of Tm are held in the core, as for a trivalent atom, by pslibrary's PAW files with an added f projector that was set by agreement with VASP.", "Nothing tests how far the two crystals would react in time, or whether this interface could be grown. Other faces, endings or oxygen contents can give very different values."], "caution": "Some of these results are doubtful; see the notes after them.", "substrate": {"formula": "Tm2O2S", "space_group": "P-3m1", "lattice_lengths_A": [3.705, 3.705, 6.474], "face": "(0001)", "cells_in_the_ending": 1, "outer_planes_before_relaxing": "O, Tm at 0.6 Å, S at 2.4 Å", "on_the_relaxed_bare_face": "each element's outermost atom lies at a depth of 0.0 Å for O, 0.6 Å for Tm and 2.4 Å for S", "hse06_gap_eV": 4.13, "r2scan_rvv10_gap_without_spin_orbit_coupling_eV": 3.45, "spin_orbit_coupling_included": true, "bare_ionisation_energy_eV": 5.89, "bare_electron_affinity_eV": 1.76}, "film": {"formula": "TeO2", "space_group": "P4_12_12", "lattice_lengths_A": [4.776, 4.776, 7.6], "face": "(110)", "cells_in_the_ending": 1, "outer_planes_before_relaxing": "Te₂, O₂ at 0.4 Å, O₂ at 1.3 Å, O₂ at 2.0 Å (the cut goes through a plane of Te₄, and leaves it partly filled, with Te₂)", "on_the_relaxed_bare_face": "each element's outermost atom lies at a depth of 0.0 Å for O and 0.6 Å for Te", "note": "The lattice lengths are the unstrained crystal's, and the bare levels the strained film's.", "hse06_gap_eV": 4.13, "r2scan_rvv10_gap_without_spin_orbit_coupling_eV": 3.46, "spin_orbit_coupling_included": true, "bare_ionisation_energy_eV": 6.27, "bare_electron_affinity_eV": 2.15}, "fit": "1 cell of TeO₂(110) on 4 of Tm₂O₂S(0001), with [1-10] along [1-100], in 47.6 Å² and 132 atoms; the film is strained by −2.5% and −5.0% in the plane and −0.5% along its normal", "values": {"valence_offset_eV": -0.7, "conduction_offset_eV": -0.71, "work_of_separation_J_per_m2": 0.76, "shortest_distance_across_A": 2.23, "interface_dipole_eV": -0.32, "alignment": "staggered (type II), with the lower conduction edge in TeO₂ and the higher valence edge in Tm₂O₂S"}, "standard_errors": {}, "definitions": {"valence_offset_eV": "The film's valence edge less the substrate's.", "conduction_offset_eV": "The film's conduction edge less the substrate's.", "work_of_separation_J_per_m2": "The energy to part the interface into two relaxed slabs, with the film still strained.", "shortest_distance_across_A": "The shortest distance between an atom of the substrate and one of the film.", "interface_dipole_eV": "How far joining raises the film's levels against the substrate's, from where a common vacuum level puts them."}, "search": ["the learned potential PET-MAD, with D3's dispersion, relaxed 32 placings of 2 pairs of endings, and has a work of separation of 0.75 J/m² for this one", "Tm₂O₂S ends, before relaxing and in one cell of its face, in O, Tm at 0.6 Å, S at 2.4 Å", "TeO₂ ends, before relaxing and in one cell of its face, in Te₂, O₂ at 0.4 Å, O₂ at 1.3 Å, O₂ at 2.0 Å (the cut goes through a plane of Te₄, and leaves it partly filled, with Te₂)", "TeO₂ is chiral, and the search may have laid it in either hand", "the potential has no spin, and was given Y in place of Tm"], "other_endings": ["in the same DFT with TeO₂ ending in O, Te₂ at 0.5 Å, O at 0.8 Å, O₂ at 1.7 Å (the cut goes through a plane of TeO₂, and leaves it partly filled, with O), which ranks 0.08 J/m² behind: valence offset −0.63 eV, conduction offset −0.64 eV, dipole +0.17 eV and work of separation 0.76 J/m², with a bare ionisation energy of 6.69 eV for TeO₂ and O–Tm nearest across (its joined cell's furthest atom, of O, moved 0.97 Å; less sure, for a field in a slab)"], "bonding": "shortest distance across 2.23 Å (O–Tm, the film's atom first); contacts within 1.17 times their covalent radii and 0.7 Å of both atoms' shortest: O–Tm 4.2 per nm² at 2.23–2.41 Å, Te–O 2.1 per nm² at 2.25 Å", "structure": {"cell_A": [[0.0, 6.418, 0.0], [-7.411, 0.0, 0.0], [0.0, 0.0, 56.0]], "symbols": "O Tm S Tm O O Tm S Tm O O Tm S Tm O O Tm S Tm O O Tm S Tm O O Tm S Tm O O Tm S Tm O O Tm S Tm O O Tm S Tm O O Tm S Tm O O Tm S Tm O O Tm S Tm O Te Te O O O O O O O O Te Te Te Te O O O O O O O O Te Te Te Te O O O O O O O O Te Te Te Te O O O O O O O O Te Te Te Te O O O O O O O O Te Te Te Te O O O O O O O O Te Te", "substrate_atoms": 60, "positions_from_the_learned_potential_A": [[-3.71, 2.14, 7.33], [-1.85, 1.07, 7.95], [-3.71, 0.0, 9.85], [-3.71, 2.14, 11.74], [-1.85, 1.07, 12.36], [-3.71, 2.14, 14.03], [-1.85, 1.07, 14.6], [-3.71, -0.0, 16.43], [-3.71, 2.14, 18.27], [-1.85, 1.07, 18.83], [-3.71, 2.14, 20.58], [-1.86, 1.07, 21.18], [-3.67, 6.41, 23.1], [-3.74, 2.11, 24.99], [-1.74, 1.17, 25.62], [-5.56, 5.35, 7.33], [-3.71, 4.28, 7.95], [-5.56, 3.21, 9.85], [-5.56, 5.35, 11.74], [-3.71, 4.28, 12.36], [-5.56, 5.35, 14.03], [-3.71, 4.28, 14.6], [-5.56, 3.21, 16.43], [-5.56, 5.35, 18.27], [-3.71, 4.28, 18.83], [-5.56, 5.35, 20.58], [-3.7, 4.28, 21.17], [-5.53, 3.22, 23.02], [-5.6, 5.36, 24.88], [-3.81, 4.21, 25.55], [-0.0, 2.14, 7.33], [-5.56, 1.07, 7.95], [-0.0, 0.0, 9.85], [-0.0, 2.14, 11.74], [-5.56, 1.07, 12.36], [0.0, 2.14, 14.03], [-5.56, 1.07, 14.6], [0.0, 0.0, 16.43], [0.0, 2.14, 18.27], [-5.56, 1.07, 18.83], [-0.0, 2.14, 20.58], [-5.56, 1.07, 21.17], [-0.04, 6.4, 23.06], [-7.35, 2.19, 24.8], [-5.62, 1.06, 25.52], [-1.85, 5.35, 7.33], [-0.0, 4.28, 7.95], [-1.85, 3.21, 9.85], [-1.86, 5.35, 11.74], [0.0, 4.28, 12.36], [-1.85, 5.35, 14.03], [0.0, 4.28, 14.6], [-1.85, 3.21, 16.43], [-1.85, 5.35, 18.27], [0.0, 4.28, 18.83], [-1.85, 5.35, 20.57], [-0.01, 4.28, 21.16], [-1.88, 3.22, 23.07], [-1.88, 5.3, 25.14], [-7.38, 4.26, 25.57], [-6.28, 0.49, 48.02], [-0.49, 3.47, 48.06], [-0.54, 1.35, 47.8], [-7.08, 5.35, 48.67], [-6.39, 3.33, 46.95], [-1.79, 3.99, 46.84], [-3.09, 0.78, 46.09], [-5.98, 6.38, 46.22], [-4.95, 2.27, 45.03], [-4.04, 4.72, 45.48], [-4.42, 0.27, 44.92], [-6.36, 3.5, 44.81], [-2.7, 3.51, 44.9], [-0.98, 0.27, 44.74], [-1.4, 4.76, 44.24], [-0.43, 2.32, 44.71], [-6.98, 0.05, 43.47], [-2.36, 0.75, 43.49], [-3.37, 3.89, 42.89], [-6.16, 3.09, 42.75], [-5.17, 5.47, 41.88], [-4.22, 1.51, 41.88], [-4.69, 3.49, 41.58], [-6.55, 0.28, 41.45], [-2.84, 0.28, 41.44], [-0.99, 3.5, 41.35], [-1.42, 1.5, 41.08], [-0.56, 5.49, 41.09], [-6.99, 3.15, 40.13], [-2.4, 3.83, 40.12], [-3.28, 0.74, 39.43], [-6.1, 6.24, 39.42], [-5.17, 2.27, 38.52], [-4.22, 4.72, 38.52], [-4.69, 0.28, 38.22], [-6.55, 3.49, 38.09], [-2.84, 3.49, 38.08], [-0.99, 0.29, 37.99], [-1.42, 4.71, 37.72], [-0.56, 2.28, 37.73], [-6.99, 6.36, 36.76], [-2.4, 0.62, 36.76], [-3.28, 3.95, 36.06], [-6.1, 3.03, 36.06], [-5.17, 5.47, 35.16], [-4.22, 1.51, 35.15], [-4.69, 3.49, 34.86], [-6.55, 0.28, 34.73], [-2.84, 0.28, 34.72], [-0.99, 3.5, 34.63], [-1.42, 1.5, 34.36], [-0.56, 5.49, 34.37], [-7.13, 3.12, 33.27], [-2.51, 3.88, 33.5], [-3.25, 0.55, 32.69], [-6.02, 6.15, 32.69], [-5.15, 2.2, 32.01], [-4.09, 4.67, 31.38], [-4.68, 0.31, 31.45], [-6.41, 3.47, 31.29], [-2.62, 3.47, 31.45], [-0.78, 0.31, 31.13], [-1.22, 4.72, 31.28], [-0.33, 2.3, 30.63], [-6.82, 6.22, 29.99], [-2.23, 0.55, 29.78], [-2.59, 3.55, 29.35], [-5.41, 2.85, 29.41], [-2.29, 5.73, 27.36], [-3.52, 1.95, 27.45], [-4.13, 3.66, 28.31], [-1.76, 1.0, 27.9]], "relaxed_positions_A": [[-3.71, 2.14, 7.33], [-1.85, 1.07, 7.95], [-3.71, 0.0, 9.85], [-3.71, 2.14, 11.74], [-1.85, 1.07, 12.36], [-3.71, 2.14, 14.03], [-1.85, 1.07, 14.6], [-3.71, 0.0, 16.43], [-3.71, 2.14, 18.27], [-1.85, 1.07, 18.83], [-3.7, 2.14, 20.5], [-1.85, 1.07, 21.07], [-3.67, 6.41, 22.95], [-3.74, 2.11, 24.79], [-1.73, 1.19, 25.38], [-5.56, 5.35, 7.33], [-3.71, 4.28, 7.95], [-5.56, 3.21, 9.85], [-5.56, 5.35, 11.74], [-3.71, 4.28, 12.36], [-5.56, 5.35, 14.03], [-3.71, 4.28, 14.6], [-5.56, 3.21, 16.43], [-5.56, 5.35, 18.27], [-3.71, 4.28, 18.83], [-5.55, 5.35, 20.5], [-3.7, 4.28, 21.06], [-5.53, 3.22, 22.86], [-5.6, 5.37, 24.67], [-3.81, 4.21, 25.31], [-0.0, 2.14, 7.33], [-5.56, 1.07, 7.95], [-0.0, 0.0, 9.85], [-0.0, 2.14, 11.74], [-5.56, 1.07, 12.36], [0.0, 2.14, 14.03], [-5.56, 1.07, 14.6], [0.0, 0.0, 16.43], [0.0, 2.14, 18.27], [-5.56, 1.07, 18.83], [-0.0, 2.14, 20.5], [-5.56, 1.07, 21.06], [-0.03, 6.41, 22.89], [-7.34, 2.2, 24.61], [-5.61, 1.06, 25.27], [-1.85, 5.35, 7.33], [-0.0, 4.28, 7.95], [-1.85, 3.21, 9.85], [-1.86, 5.35, 11.74], [0.0, 4.28, 12.36], [-1.85, 5.35, 14.03], [0.0, 4.28, 14.6], [-1.85, 3.21, 16.43], [-1.85, 5.35, 18.27], [0.0, 4.28, 18.83], [-1.86, 5.35, 20.5], [-0.01, 4.28, 21.06], [-1.87, 3.22, 22.91], [-1.87, 5.3, 24.92], [-7.38, 4.26, 25.31], [-6.28, 0.47, 47.76], [-0.5, 3.44, 47.79], [-0.55, 1.33, 47.53], [-7.08, 5.32, 48.4], [-6.39, 3.3, 46.69], [-1.79, 3.97, 46.57], [-3.09, 0.75, 45.82], [-5.98, 6.35, 45.96], [-4.96, 2.24, 44.77], [-4.04, 4.69, 45.21], [-4.43, 0.24, 44.66], [-6.37, 3.47, 44.54], [-2.7, 3.48, 44.64], [-0.98, 0.24, 44.48], [-1.41, 4.73, 43.97], [-0.44, 2.29, 44.44], [-6.98, 0.02, 43.2], [-2.36, 0.73, 43.22], [-3.37, 3.86, 42.62], [-6.16, 3.07, 42.48], [-5.18, 5.45, 41.62], [-4.22, 1.48, 41.61], [-4.69, 3.47, 41.31], [-6.55, 0.26, 41.18], [-2.85, 0.26, 41.18], [-1.0, 3.47, 41.08], [-1.42, 1.47, 40.82], [-0.57, 5.46, 40.82], [-7.0, 3.13, 39.86], [-2.4, 3.8, 39.85], [-3.28, 0.71, 39.16], [-6.1, 6.21, 39.16], [-5.18, 2.24, 38.26], [-4.22, 4.69, 38.25], [-4.69, 0.26, 37.95], [-6.55, 3.47, 37.82], [-2.85, 3.47, 37.82], [-1.0, 0.26, 37.72], [-1.42, 4.68, 37.45], [-0.57, 2.25, 37.46], [-7.0, 6.34, 36.5], [-2.4, 0.59, 36.49], [-3.28, 3.92, 35.8], [-6.1, 3.0, 35.79], [-5.18, 5.45, 34.89], [-4.22, 1.48, 34.89], [-4.69, 3.47, 34.59], [-6.55, 0.26, 34.46], [-2.85, 0.26, 34.46], [-1.0, 3.47, 34.36], [-1.42, 1.47, 34.09], [-0.57, 5.46, 34.1], [-7.13, 3.11, 33.0], [-2.5, 3.84, 33.23], [-3.27, 0.52, 32.42], [-6.04, 6.14, 32.41], [-5.16, 2.18, 31.71], [-4.11, 4.63, 31.13], [-4.69, 0.28, 31.18], [-6.43, 3.43, 31.03], [-2.63, 3.46, 31.18], [-0.8, 0.28, 30.83], [-1.24, 4.7, 31.01], [-0.35, 2.28, 30.36], [-6.85, 6.19, 29.71], [-2.25, 0.52, 29.49], [-2.61, 3.54, 29.08], [-5.42, 2.85, 29.11], [-2.26, 5.74, 27.07], [-3.51, 1.95, 27.18], [-4.14, 3.65, 28.04], [-1.76, 1.01, 27.62]], "largest_force_eV_per_A": 0.071}, "notes_on_the_results": {"warnings": ["The slab of Tm₂O₂S carries a field, by which its levels are put 0.16 eV higher at the interface than in its middle. The values are less sure for that.", "The slab of TeO₂ carries a field, by which its levels are put 0.16 eV lower at the interface than in its middle. The values are less sure for that.", "TeO₂'s bare levels, and so the dipole, are those of its partly filled plane, and may be far from a real surface's. So may the line-up, where the crystals hardly bond.", "The joined cell has rearranged, moving an atom of O in TeO₂ by 3.1 Å, and another search could end elsewhere.", "Alone, the slab of TeO₂ has rearranged, moving an atom of O by 1.3 Å, much as in the joined cell. Its bare levels are that slab's, and the work is measured against it."]}, "run_times": ["structure search with the learned potential PET-MAD and D3 (132 atoms): 413 s on 16 vCPUs (AMD EPYC).", "r²SCAN+rVV10 potentials and edges of a bulk crystal in our DFT code, 2 runs (5 to 12 atoms): 5 to 8 s each on 16 vCPUs (AMD EPYC, Intel Xeon).", "HSE06 band edges of a bulk crystal in our DFT code (5 atoms): 21 s on 16 vCPUs (AMD EPYC).", "HSE06 band edges of a bulk crystal in our DFT code (12 atoms): 10 s on 16 vCPUs (AMD EPYC).", "r²SCAN+rVV10 relaxation of a slab in our DFT code, 5 runs (60 to 132 atoms): 61 to 676 s each on 16 vCPUs (AMD EPYC).", "r²SCAN+rVV10 single point of a slab in our DFT code, 5 runs (60 to 132 atoms): 31 to 161 s each on 16 vCPUs (AMD EPYC)."]}